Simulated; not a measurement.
{"reaction": "Sn(N(CH3)2)4 + CH3 → Sn(CH3NCH2)(N(CH3)2)3 + CH4", "what": "Abstraction in the gas: CH3 takes H from C.", "about": "One reaction of two uncharged molecules in the gas. The first is a precursor for atomic layer or chemical vapour deposition, a fragment of one or the product of its earlier exchanges, and the other a co-reactant, etchant, by-product or radical that it may meet. Such reactions run where doses overlap, and are only analogues of those on a surface. The reaction was listed by rule, so the same pair may react faster in another way, and its molecules may never have been made. Each is taken as a monomer, though some, such as BH3 and many of Al's, dimerise. Formulas show which atoms are joined, and no multiple bonds.", "method": {"program": "PySCF 2.15.1, in Gaussian basis sets with density fitting. Elements beyond Kr have scalar-relativistic core potentials, and lighter ones no relativity.", "search": "The learned potential OrbMol-v2 searched each molecule's shapes, conformers and spins. It sought the path from random guesses with the bonds half made, and by drawing the free molecules together, and followed each saddle down on both sides. Isomers of one complex are taken to interconvert freely.", "structures": "The lowest few forms of each molecule and the lowest path's saddles were relaxed in ωB97X-D3(BJ), in def2-TZVP with def2-SVP on C and H. So were that path's intermediates, and the reactants' complex and the deepest one where the potential binds them by over 34 kJ/mol, in one whole spin. That functional also gave the harmonic vibrations (by finite differences), the dipoles, the Mayer bond orders and the Hirshfeld charges, whose free atoms are spherical, spin-restricted Hartree–Fock ones.", "energies": "Single points on those structures in def2-TZVPD, with no counterpoise correction. ωB97M-V is the main method, and each molecule has the spin that is lowest in it. Open shells are unrestricted, and so is a singlet saddle, pair's complex or molecule with a partly filled d shell, where ωB97X-D3(BJ) finds that lower. Those states were tested for stability only in that functional, from which the others start. The d⁰ molecules of Cr, Ru and Os were tested too, unless a doubt says otherwise, but are taken as open shells only where all four functionals prefer that by 8 kJ/mol or more, since exact exchange favours it. Other singlet molecules are restricted and untested. r²SCAN has no exact exchange, and usually puts barriers too low. Spin–orbit coupling is left out, but for the levels of free O, OH and halogen atoms, which are from separate first-order PBE0 runs in our DFT code.", "thermal_terms": "Ideal gases at 1 bar, of rigid rotors with unscaled harmonic vibrations, each in one conformer. The entropy of modes under about 100 cm⁻¹ is damped by Grimme's formula. All the methods share these terms.", "rates": "Transition-state theory from the free reactants over each saddle, with Eckart's tunnelling. That is in series with their meeting, as hard spheres 5 Å across, and with the products' parting, by detailed balance with such a meeting (or for a single product, with its falling apart at kT/h). They're forward rates, in the limit of high pressure, with any complex in a steady state. An error of 10 kJ/mol changes one eightfold at 300 °C. The shared entropies' error can be tenfold too, and isn't in the spread."}, "known_errors": ["Against measurements on small molecules, ωB97M-V missed three of our five marks. Its reaction enthalpies are off by 7 kJ/mol on average (8%) in 27 cases with no transition metal, which passed, and by 20 (24%) in 14 with one, which missed. Its 16 rates of abstraction are off threefold on average, which passed. Its 12 other rates are off twentyfold, and their changes between like cases by 106%, which missed. The worst are its only two of transition metals: Ti(NMe2)4 with NH3 is ten million times too slow, for no known reason, and Fe(CO)4 with H2, which changes spin, 20,000 times too fast. Its 20 activation energies are off by 7 kJ/mol (42%), which missed. In that order CCSD(T), which lacks that Ti case, is off by 6%, 16%, elevenfold, eightfold and 21%. Four more cases have no calculated rate. Nearly all the rates are of silanes and germanes, and none is of Mo, W, Ru, Rh or Ir, nor of an exchange between centres, a silylation, an addition to an oxo or a transfer of O.", "In 47 random cases with a rate, most of them small, a separate search from other random starts gave one over ten times higher in 1 (2%), by 300,000 times, and over ten times lower in 2.", "DFT refines only the potential's lowest saddle for a stage, unless that fails. "], "molecules": {"Sn(N(CH3)2)4": {"spin": "singlet", "reacting_bonds": ["C–H 1.11 Å, order 0.95"], "charges_e": ["Sn +0.66", "C -0.07"], "dipole_D": 0.01, "symmetry_number": 4}, "CH3": {"spin": "doublet", "dipole_D": 0.0, "symmetry_number": 6}, "Sn(CH3NCH2)(N(CH3)2)3": {"spin": "doublet", "charges_e": ["Sn +0.67"], "dipole_D": 1.16, "symmetry_number": 1}, "CH4": {"spin": "singlet", "reacting_bonds": ["C–H 1.10 Å, order 1.00"], "dipole_D": 0.0, "symmetry_number": 12}}, "reaction_enthalpy_at_298_K_kJ_mol": {"ωB97M-V": -64.6, "PW6B95-D3(BJ)": -70.6, "PBE0-D3(BJ)": -64.5, "r²SCAN-D4": -62.0, "range": "8.6 kJ/mol, 13% of their mean size", "signs": "agree"}, "of_which_zero_point_kJ_mol": 3.6, "reaction_entropy_at_298_K_J_mol_K": 15.8, "ωB97M-V_reaction_free_energy_at_1_bar_kJ_mol": {"100 °C": -70.6, "200 °C": -72.2, "300 °C": -73.8, "400 °C": -75.3}, "paths": [{"whole_spin": "doublet", "tries": 224, "path": "The lowest found. A lower one may exist.", "stages": [{"saddle_between": "the reactants' complex and the products' complex, by descents on the potential, whose saddle is like this one", "imaginary_mode_cm-1": "1440i", "enthalpy_over_the_free_reactants_at_298_K_kJ_mol": {"ωB97M-V": 30.1, "PW6B95-D3(BJ)": 17.3, "PBE0-D3(BJ)": 13.3, "r²SCAN-D4": 12.5, "range": "17.6 kJ/mol, 96% of their mean size", "signs": "agree"}, "of_which_zero_point_kJ_mol": -1.2, "entropy_at_298_K_J_mol_K": -126.6, "parting": ["C–H 1.27 Å, order 0.61"], "forming": ["C–H 1.48 Å, order 0.43"], "charge_on_the_first_reactants_atoms_e": 0.06, "spin_on_them": 0.45, "structure_Å": "Sn 0.00 0.00 0.00; C -1.13 -1.63 -2.22; H -1.43 -2.66 -2.49; H -1.80 -0.94 -2.77; H -0.10 -1.48 -2.60; N -1.17 -1.44 -0.79; C -2.51 -1.56 -0.25; H -2.90 -2.59 -0.40; H -3.24 -0.87 -0.72; H -2.52 -1.36 0.84; C -0.08 -1.64 2.50; H -0.62 -1.73 3.46; H 0.97 -1.98 2.68; H -0.54 -2.34 1.79; N -0.15 -0.28 1.99; C 0.48 0.67 2.84; H 0.38 1.70 2.46; H 1.73 0.46 2.91; H 0.13 0.61 3.89; C -1.69 2.41 0.40; H -2.65 2.18 -0.12; H -1.75 1.98 1.41; H -1.64 3.51 0.51; N -0.53 1.92 -0.30; C -0.45 2.41 -1.67; H 0.42 1.98 -2.19; H -1.36 2.17 -2.26; H -0.34 3.51 -1.68; C 2.35 -1.55 -1.00; H 2.92 -1.66 -1.94; H 3.05 -1.78 -0.17; H 1.56 -2.32 -0.99; N 1.78 -0.23 -0.89; C 2.76 0.83 -0.86; H 2.28 1.81 -0.69; H 3.31 0.89 -1.82; H 3.51 0.69 -0.06; C 3.16 0.13 2.85; H 3.23 -0.60 2.03; H 3.41 -0.29 3.84; H 3.66 1.08 2.63"}], "lowest_complexes_found": [{"what": "the reactants' complex", "enthalpy_over_the_free_reactants_at_298_K_kJ_mol": {"ωB97M-V": -6.5, "PW6B95-D3(BJ)": -5.1, "PBE0-D3(BJ)": -7.5, "r²SCAN-D4": -5.7, "range": "2.4 kJ/mol, of values near zero", "signs": "agree"}, "entropy_at_298_K_J_mol_K": -95.2, "parting": ["C–H 1.10 Å, order 0.95"], "forming": ["C–H 3.02 Å, order 0.00"], "charge_on_the_first_reactants_atoms_e": 0.01, "spin_on_them": 0.02}]}], "rates": {"°C": [100, 200, 300, 400], "log10_rate_constant_cm3_per_molecule_and_s": {"ωB97M-V": [-16.7, -15.9, -15.3, -14.8], "PW6B95-D3(BJ)": [-14.9, -14.5, -14.1, -13.8], "PBE0-D3(BJ)": [-14.4, -14.1, -13.8, -13.5], "r²SCAN-D4": [-14.3, -14.0, -13.7, -13.5], "range": [2.4, 1.9, 1.6, 1.3]}, "ωB97M-V_log10_chance_per_collision": [-7.4, -6.7, -6.1, -5.7], "ωB97M-V_limited_at_300_°C_by": "a saddle", "ωB97M-V_tunnelling_factor_at_the_highest_saddle": [4.2, 2.4, 1.8, 1.5]}, "run_times": ["search over shapes, conformers and spins, with the learned potential OrbMol-v2, 2 runs (36 to 37 atoms): 261 to 274 s each on 16 vCPUs (AMD EPYC).", "ωB97X-D3(BJ) relaxations and vibrations, and single points in four functionals, in PySCF, 2 runs (36 to 37 atoms): 5,681 to 10,708 s each on 16 vCPUs (AMD EPYC).", "search over shapes, conformers and spins, with the learned potential OrbMol-v2, 2 runs (4 to 5 atoms): 9 to 13 s each on 4 vCPUs (AMD EPYC, Intel Xeon).", "ωB97X-D3(BJ) relaxations and vibrations, and single points in four functionals, in PySCF, 2 runs (4 to 5 atoms): 15 to 17 s each on 4 vCPUs (AMD EPYC).", "search for a reaction's path, with the learned potential OrbMol-v2, 2 runs (41 atoms): 2,108 to 2,217 s each on 16 vCPUs (AMD EPYC).", "ωB97X-D3(BJ) saddle search and vibrations, and single points in four functionals, in PySCF (41 atoms): 11,209 s on 32 vCPUs (AMD EPYC).", "ωB97X-D3(BJ) relaxation of a complex, its vibrations, and single points in four functionals, in PySCF (41 atoms): 5,808 s on 32 vCPUs (AMD EPYC)."]}